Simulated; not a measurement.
{"formula": "LaAu3Ga3", "space_group": "Pmmn", "property": "plasma frequency and Fermi velocity", "method": {"name": "r²SCAN", "program": "The DFT code and BoltzTraP2 26.3.1", "known_error": "In our tests on 28 metals, its plasma frequencies missed the measured ones by 13% in the median and were mostly too high, most of all in the magnets Fe and FeSn, at 1.7 and 2.6 times the measured."}, "notes": ["BoltzTraP2 interpolated the bands from 900 irreducible k-points. The sums over the Fermi surface are at 300 K, without spin–orbit coupling. The plasma frequency is Drude's, unscreened. All electrons are taken to have one mean free path λ, which isn't calculated. Correlations that make electrons heavier are left out."], "values": {"plasma_frequency_eV": 4.4, "rms_fermi_velocity_1e5_m_per_s": 6.99, "resistivity_times_mean_free_path_1e-16_ohm_m2": 19.1, "lowest_plasma_frequency_eV": 3.96, "highest_plasma_frequency_eV": 4.97, "resistivity_times_mean_free_path_along_best_axis_1e-16_ohm_m2": 15.5, "resistivity_times_mean_free_path_along_worst_axis_1e-16_ohm_m2": 21.8}, "structure": {"origin_choice": 2, "cell": {"a": 4.52, "b": 6.969, "c": 8.745}, "sites": [["La", "2a", 0.25, 0.25, 0.2479], ["Au", "2b", 0.25, 0.75, 0.0685], ["Au", "4e", 0.25, 0.019, 0.5989], ["Ga", "2b", 0.25, 0.75, 0.3781], ["Ga", "4e", 0.25, 0.0526, 0.8895]], "relaxed_in": "r²SCAN", "starting_structure": "a guess, made by putting other elements into another crystal's structure, and relaxing or resizing it with learned potentials"}, "ground_state": {"method": "r²SCAN", "program": "dft", "energy_above_hull_meV_per_atom": 0, "magnetic_order": "none"}, "notes_on_the_results": {"notes": ["The plasma frequency is 4.97 eV along a, 4.21 along c and 3.96 along b, with a root mean square of 4.40. On their own k-mesh, these sums have 0.30 states per eV and atom at the Fermi level.", "The resistivity times λ is 15.5 × 10⁻¹⁶ Ω m² along a, 21.3 along c and 21.8 along b, with a harmonic mean of 19.1."]}, "run_times": {"this_property": ["r²SCAN single point with band energies, 7 runs (14 atoms, 168 k-points): from 11 s (bands at 60 k-points) to 66 s (bands at 900 k-points) on 16 vCPUs (AMD EPYC), summing to 3.6 min.", "BoltzTraP2, band interpolation and Boltzmann transport, 4 runs (14 atoms): from 11 s (7 bands, 144 irreducible k-points) to 18 s (8 bands, 350 irreducible k-points) on 4 vCPUs (Intel Xeon), summing to 53 s.", "Together these used 61 vCPU-minutes."]}}